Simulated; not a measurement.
{"property": "how strain changes a point defect's energies", "host": "zinc-blende BAs", "formula": "BAs", "defect": "a vacancy of As paired with a vacancy of B", "symbol": "v_As–v_B", "method": "Plane-wave PAW DFT, in a supercell of 256 sites with one k-point away from Γ, Gaussian smearing of 0.01 eV and no symmetry, at 0 K and without vibrations, dispersion or spin–orbit coupling. Each charge starts from its own lowest site, structure and spin, which a search of many sites, rebonded shapes and random moves had found in r²SCAN and HSE06, without strain and with an older build. Other low shapes or spins were tried again here, and any that came lower was taken. HSE06 relaxed the atoms to 0.005 eV/Å without strain, and to 0.01 at each strain of the series. DD-r²SCAN and r²SCAN each moved the atoms again, without strain. Each method has its own lattice and elastic constants, and its cutoff's middle is 390 eV in HSE06, 450 eV in DD-r²SCAN and 450 eV in r²SCAN. DD-r²SCAN is a dielectric-dependent global hybrid on r²SCAN, whose 10.7% of exact exchange is the inverse of r²SCAN's optical permittivity. G₀W₀ gives only the slope of the host's gap, on r²SCAN's orbitals and lattice and among 6×6×6 k-points. Each relaxed cell was searched for lower electronic states, with an open shell's net spin held. A strained one starts from the unstrained structure and magnetic order, so another form may come lower under strain. Dipoles come from the stress less the perfect supercell's, averaged over the defect's own symmetry. Charged formation energies have Kumagai and Oba's correction, with r²SCAN's static permittivity and its slope in the strain. Their dipoles take the band edge's own slope, in place of the program's estimated offset.", "known_error": "Against measurements, and as a share of their mean size, HSE06 missed the volumes of 12 dopants in Si, Ge, GaAs and diamond by 20% on average, the pressure shifts of 16 levels in Si, Ge, GaAs and InP by 19%, and the traceless dipoles of 6 defects in Si and diamond by 26%, with every clear sign right. Most of those levels' shifts are largely the band's own. No other host was checked, and so no oxide or nitride.", "definitions": "Strain and stress are positive in tension. The conventional cell's a lies along x and its b in the plane of x and y, and tensors are listed as xx, yy, zz, yz, xz and xy. The elastic dipole is minus the formation energy's slope in the strain, with the atoms' chemical potentials fixed. The relaxation volume is that energy's slope in the pressure, where 1 Å³ is 6.24 meV/GPa. It's the crystal's change of volume at a fixed number of sites. An atom's listed neighbours are only its nearest, and may leave out bonds that are over about a tenth longer. So these volumes and the series leave out the new site that a vacancy's atom may take elsewhere, which its formation volume and enthalpy would include. A charged defect's values depend on where its electrons go, and have the Fermi level tied to the valence band's top unless they name the conduction band. Where a strain splits either edge, dipoles and slopes take its mean, while the series takes the highest valence state and the lowest conduction one. Under biaxial strain the crystal is a film on the named plane with a free face, and under uniaxial stress a bar along the named direction with free sides, both by linear elasticity. Planes or directions that are alike in HSE06 are listed apart where another method tells them apart. They may be alike only by chance. Otherwise that method's state has less symmetry, or a slight distortion was averaged away in HSE06, and then which of them is singled out is arbitrary. Slopes are for the printed orientation under each equivalent plane or direction. The series takes at each sign the one that lowers the energy most, as if the defect could turn. Each charge is oriented and turned by itself, so the difference of two charges' printed slopes needn't be a level's.", "notes": ["By the search it can also take the charge -3, -2 and -1, at which it wasn't strained."], "host_crystal": {"space_group": "F-43m", "a_b_c_Å": {"HSE06": [4.771, 4.771, 4.771], "DD-r²SCAN": [4.773, 4.773, 4.773], "r²SCAN": [4.785, 4.785, 4.785]}, "volume_per_atom_Å3": {"HSE06": 13.58, "DD-r²SCAN": 13.6, "r²SCAN": 13.69}, "bulk_modulus_GPa": {"HSE06": 146, "DD-r²SCAN": 145, "r²SCAN": 140}, "elastic_constants_in_HSE06_GPa": {"C11": 296, "C12": 71, "C44": 160}, "band_gap_eV": {"HSE06": 1.82, "DD-r²SCAN": 1.87, "r²SCAN": 1.38}, "gap_under_pressure_meV_per_GPa": {"HSE06": -6.7, "DD-r²SCAN": -6.5, "r²SCAN": -7.0, "G₀W₀": -5.5}, "dipole_to_add_per_unit_charge_for_the_conduction_band_in_HSE06_eV": [-1.0, -1.0, -1.0, 0.0, 0.0, 0.0]}, "states": [{"charge": 1, "net_spin_μB": 3, "structure_in_HSE06": {"point_group_within_0.04_Å": "3m", "in_words": "A site of As, which in the perfect crystal has 4 neighbours at a mean 2.07 Å, is empty, with 3 B at 2.33 Å from its middle. A site of B, which in the perfect crystal has 4 neighbours at a mean 2.07 Å, is empty, with 3 As at 2.04 Å from its middle. The largest moments, in μB, are 0.36 on As, 0.36 on As, 0.36 on As and 0.21 on B.", "nearest_atoms_Å": ["As 1.78 1.78 0.56", "As -0.56 1.78 -1.78", "As 1.78 -0.56 -1.78", "B -1.95 -1.95 -0.74", "B 0.74 -1.95 1.95", "B -1.95 0.74 1.95"]}, "elastic_dipole_eV": {"HSE06": [1.3, 1.3, 1.3, -1.4, -1.4, 1.4], "DD-r²SCAN": [1.1, 1.1, 1.1, -1.3, -1.3, 1.3], "r²SCAN": [0.9, 0.9, 0.9, -1.3, -1.3, 1.3]}, "relaxation_volume_Å3": {"HSE06": 1.5, "DD-r²SCAN": 1.2, "r²SCAN": 1.0}, "relaxation_volume_with_the_Fermi_level_at_the_conduction_band_Å3": {"HSE06": 0.4, "DD-r²SCAN": 0.2, "r²SCAN": -0.2}, "slopes_of_the_formation_energy": {"meV_per_%_of_biaxial_strain": {"(0 0 1), (0 1 0), (1 0 0)": {"HSE06": -20, "DD-r²SCAN": -17, "r²SCAN": -13}}, "meV_per_%_of_strain_under_uniaxial_stress": {"[1 1 0], [1 0 -1], [0 1 -1]": {"HSE06": -24, "DD-r²SCAN": -22, "r²SCAN": -19}, "[1 -1 0], [0 1 1], [1 0 1]": {"HSE06": 4, "DD-r²SCAN": 5, "r²SCAN": 6}}}}, {"charge": 0, "net_spin_μB": 2, "structure_in_HSE06": {"point_group_within_0.04_Å": "3m", "in_words": "A site of As, which in the perfect crystal has 4 neighbours at a mean 2.07 Å, is empty, with 3 B at 2.13 Å from its middle. A site of B, which in the perfect crystal has 4 neighbours at a mean 2.07 Å, is empty, with 3 As at 2.03 Å from its middle. The largest moments, in μB, are 0.36 on As, 0.36 on As and 0.36 on As.", "nearest_atoms_Å": ["As 1.78 1.78 0.55", "As -0.55 1.78 -1.78", "As 1.78 -0.55 -1.78", "B -1.84 0.60 1.84", "B -1.84 -1.84 -0.60", "B 0.60 -1.84 1.84"]}, "elastic_dipole_eV": {"HSE06": [-4.9, -4.9, -4.9, -3.4, -3.4, 3.4], "DD-r²SCAN": [-3.4, -3.5, -3.4, -2.3, -2.8, 2.3], "r²SCAN": [-3.7, -3.5, -3.5, -2.6, -2.3, 2.3]}, "relaxation_volume_Å3": {"HSE06": -5.4, "DD-r²SCAN": -3.8, "r²SCAN": -4.0}, "slopes_of_the_formation_energy": {"meV_per_%_of_biaxial_strain": {"(0 0 1), (0 1 0), (1 0 0)": {"HSE06": 74, "DD-r²SCAN": 53, "r²SCAN": 54}}, "meV_per_%_of_strain_under_uniaxial_stress": {"[1 1 0]": {"HSE06": 2, "DD-r²SCAN": 3, "r²SCAN": 4}, "[1 -1 0], [0 1 1], [1 0 1]": {"HSE06": 71, "DD-r²SCAN": 51, "r²SCAN": 51}, "[1 0 -1]": {"HSE06": 2, "DD-r²SCAN": -3, "r²SCAN": 4}, "[0 1 -1]": {"HSE06": 2, "DD-r²SCAN": 3, "r²SCAN": -1}}}}], "levels": [{"transition": "(+1/0)", "notes": ["In r²SCAN it lies outside the gap."], "above_the_valence_band_eV": {"HSE06": 0.11, "DD-r²SCAN": 0.1, "r²SCAN": -0.11}, "growth_of_its_distance_from_the_valence_band_meV_per_GPa": {"HSE06": -43, "DD-r²SCAN": -31, "r²SCAN": -31}, "growth_of_its_distance_from_the_conduction_band_meV_per_GPa": {"HSE06": 36, "DD-r²SCAN": 25, "r²SCAN": 24}}], "agreement_of_the_methods": "Each of the defect's volumes and slopes has 3 methods. Of the 8 that aren't close to zero, they agree on every sign, and their range is a median 29% of the largest size. They agree on the order of the charges' volumes.", "series_in_HSE06": {"hydrostatic_pressure": {"volume_change_%": [-1.5, 0.0, 1.5], "pressure_GPa": [2.26, 0.0, -2.11], "band_gap_eV": [1.804, 1.819, 1.834], "charge_+1": {"change_in_formation_energy_meV": [11, 0, -29], "the_same_at_the_conduction_band_meV": [-4, 0, -14], "mean_distance_from_an_empty_site_of_As_to_its_neighbours_Å": [2.298, 2.33, 2.361], "mean_distance_from_an_empty_site_of_B_to_its_neighbours_Å": [2.011, 2.035, 2.06]}, "charge_0": {"change_in_formation_energy_meV": [-86, 0, 61], "mean_distance_from_an_empty_site_of_As_to_its_neighbours_Å": [2.089, 2.13, 2.17], "mean_distance_from_an_empty_site_of_B_to_its_neighbours_Å": [2.003, 2.028, 2.052]}, "(+1/0)_above_the_valence_band_eV": [0.008, 0.106, 0.196]}, "biaxial_strain_on_(0 0 1)_unless_another_is_named": {"strain_%": [-2.0, -1.0, 0.0, 1.0, 2.0], "stress_GPa": [-7.17, -3.45, 0.0, 3.2, 6.18], "volume_change_per_unit_strain": 1.52, "band_gap_eV": [1.547, 1.685, 1.819, 1.603, 1.396], "rise_of_the_valence_top_beyond_its_mean_slope_meV": [111, 53, 0, 99, 195], "what_spin–orbit_coupling_would_add_to_that_rise_meV": [-2, -1, 0, -33, -47], "charge_+1": {"change_in_formation_energy_meV": [35, 45, 0, 53, 52], "the_same_at_the_conduction_band_meV": [-237, -89, 0, -164, -371], "mean_distance_from_an_empty_site_of_As_to_its_neighbours_Å": [2.263, 2.298, 2.33, 2.362, 2.392], "mean_distance_from_an_empty_site_of_B_to_its_neighbours_Å": [1.989, 2.011, 2.035, 2.06, 2.086]}, "charge_0": {"change_in_formation_energy_meV": [-280, -106, 0, 43, 29], "mean_distance_from_an_empty_site_of_As_to_its_neighbours_Å": [2.039, 2.087, 2.13, 2.183, 2.233], "mean_distance_from_an_empty_site_of_B_to_its_neighbours_Å": [1.981, 2.004, 2.028, 2.053, 2.079]}, "(+1/0)_above_the_valence_band_eV": [-0.209, -0.045, 0.106, 0.096, 0.082], "notes": ["At -2% and -1%, (+1/0) lies in the valence band, so the charge +1 isn't stable in the gap there, though the supercell holds it."]}, "uniaxial_stress_along_[1 1 0]_unless_another_is_named": {"strain_%": [-1.0, 0.0, 1.0], "stress_GPa": [-3.36, 0.0, 3.17], "volume_change_per_unit_strain": 0.75, "band_gap_eV": [1.709, 1.819, 1.705], "rise_of_the_valence_top_beyond_its_mean_slope_meV": [70, 0, 48], "what_spin–orbit_coupling_would_add_to_that_rise_meV": [-26, 0, -14], "charge_+1": {"direction": ["[1 -1 0]", null, "[1 1 0]"], "change_in_formation_energy_meV": [48, 0, 15], "the_same_at_the_conduction_band_meV": [-62, 0, -99], "mean_distance_from_an_empty_site_of_As_to_its_neighbours_Å": [2.309, 2.33, 2.34], "mean_distance_from_an_empty_site_of_B_to_its_neighbours_Å": [2.02, 2.035, 2.044]}, "charge_0": {"direction": ["[1 -1 0]", null, "[1 1 0]"], "change_in_formation_energy_meV": [-91, 0, -6], "mean_distance_from_an_empty_site_of_As_to_its_neighbours_Å": [2.1, 2.13, 2.142], "mean_distance_from_an_empty_site_of_B_to_its_neighbours_Å": [2.014, 2.028, 2.037]}, "(+1/0)_above_the_valence_band_eV": [-0.034, 0.106, 0.085], "notes": ["At -1%, (+1/0) lies in the valence band, so the charge +1 isn't stable in the gap there, though the supercell holds it."]}}, "run_times": ["r²SCAN relaxation and search for lower states of the perfect supercell, in the DFT code (256 atoms): 276 s on 16 vCPUs (AMD EPYC).", "r²SCAN relaxation, in the DFT code, 4 runs (254 atoms): 164 to 337 s each on 16 vCPUs (AMD EPYC).", "HSE06 relaxation and search for lower states of the perfect supercell, in the DFT code (256 atoms): 41 s on one H200.", "HSE06 relaxation and search for lower states, in the DFT code, 2 runs (254 atoms): 56 to 75 s each on one H200.", "HSE06 relaxations and searches for lower states under strain of the perfect supercell, in the DFT code, 4 runs (256 atoms): 72 to 138 s each on one H200.", "HSE06 relaxations and searches for lower states under strain, in the DFT code, 2 runs (254 atoms): 280 to 459 s each on one H200.", "DD-r²SCAN relaxation and search for lower states of the perfect supercell, in the DFT code (256 atoms): 54 s on one H200.", "DD-r²SCAN relaxation and search for lower states, in the DFT code, 2 runs (254 atoms): 88 to 286 s each on one H200.", "r²SCAN relaxation and search for lower states, in the DFT code, 2 runs (254 atoms): 1,184 to 3,061 s each on 16 vCPUs (Intel Xeon)."]}